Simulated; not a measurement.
{"formula": "Ra3In2O5Cl2", "space_group": "I4/mmm", "property": "band gap", "method": {"name": "HSE06, without phonons or spin–orbit coupling, but for the values that name the coupling", "program": "dft", "known_error": "In our tests on 31 oxides and halides of Zn, Cd, Ga, In, Ge, Sn or Sb, HSE06's gap was nearly always narrower than the measured one, by 0.55 eV on average."}, "notes": ["The change that spin–orbit coupling makes to the gap is from HSE06 made self-consistent with it.", "Coordinates of k are in the reciprocal axes of the conventional cell.", "The remaining notes are on the crystal's structure and ground state.", "Nearly all the compounds of Ra from which the hull is built are copies of like elements' compounds, so a missing competing phase is likelier than usual."], "values": {"band_gap_eV": 2.51, "gap_type": "indirect", "valence_top_at": "zone-boundary point k = (0.5, 0.5, 0.5)", "conduction_bottom_at": "Γ", "least_direct_gap_eV": 3.27, "least_direct_gap_at": "Γ", "band_gap_with_spin_orbit_eV": 2.52, "least_direct_gap_with_spin_orbit_eV": 3.15}, "structure": {"cell": {"a": 4.305, "c": 25.809}, "sites": [["Ra", "2a", 0, 0, 0], ["Ra", "4e", 0, 0, 0.1603], ["In", "4e", 0, 0, 0.4197], ["O", "2b", 0, 0, 0.5], ["O", "8g", 0, 0.5, 0.0913], ["Cl", "4e", 0, 0, 0.2954]], "relaxed_in": "r²SCAN", "starting_structure": "a guess, made by putting other elements into another crystal's structure, with its cell estimated from like compounds, by learned potentials and a fit to DFT's volumes"}, "ground_state": {"method": "r²SCAN", "program": "dft", "energy_above_hull_meV_per_atom": 0, "band_gap_eV": 1.81, "band_gap_with_spin_orbit_eV": 1.81, "magnetic_order": "none"}, "run_times": {"this_property": ["HSE06 single point with band energies, 2 runs (12 atoms): 15 s (25 k-points, bands at 2 k-points) and 26 s (49 k-points, bands at 3 k-points) on 16 vCPUs (Intel Xeon).", "HSE06+SOC single point with band energies (12 atoms, 25 k-points, bands at 2 k-points): 11 min on 32 vCPUs (Intel Xeon).", "Together these used 6.2 vCPU-hours."]}}